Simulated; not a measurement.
{"series": "Adsorption of OHx on bare GaN(10-10)", "what_changes": "the number of H", "about": "These values are gathered from the members' own records, and the series may have further members that aren't given here. A pair of members is compared in the methods that have both. The methods disagree on it if two put it in opposite orders, each by more than any stated margin, and it's otherwise too close to tell if one is within that margin. Signs are counted likewise. A percentage is null where the mean size is within the margin. Agreement between methods doesn't show that they're right.", "quantities": [{"quantity": "adsorption energy, in eV", "methods_and_checks": ["Plane-wave PAW DFT, with one adsorbate in a periodic slab's cell. A learned potential proposed the poses, r²SCAN+rVV10 relaxed the best, and the other functionals took its lowest structure, which they relaxed again on metals and left as it was elsewhere, so another form may be lower in them. Each value is for the lowest structure found in which the adsorbate stays whole, counted from the clean slab and the free adsorbate, and is negative for binding. A member that reacted in every start, or in effect in its lowest structure, is missing. Reactions weren't searched for and no barrier was calculated, so a member with no remark on a lower product may be only metastable too. Members can also differ in their cell, as each one's coverage shows, and unlike surfaces in their slab's thickness and in how fully they're ended."], "members": [{"member": "O", "note": "1.0 per nm²; O bonded to the surface's Ga at 1.83 Å; its class is unchecked against measurements", "r²SCAN+rVV10": -3.28, "rev-vdW-DF2": -3.54, "RPBE-D3": -3.18, "HSE06-D3": -3.14, "ωB97M-V": -3.19}, {"member": "OH", "note": "1.0 per nm²; O bonded to the surface's Ga at 1.79 Å; its class is unchecked against measurements", "r²SCAN+rVV10": -2.91, "rev-vdW-DF2": -2.81, "RPBE-D3": -2.64, "HSE06-D3": -2.77, "ωB97M-V": -2.78}], "agreement": {"margin": 0.05, "all methods": {"on_each_member's_sign": {"agree": 2, "disagree": 0}, "on_each_pair's_order": {"agree": 1, "disagree": 0}}, "rev-vdW-DF2 against r²SCAN+rVV10": {"on_each_member's_sign": {"agree": 2, "disagree": 0}, "on_each_pair's_order": {"agree": 1, "disagree": 0}, "mean_difference": -0.08, "mean_absolute_difference_as_percent_of_the_mean_size": 5.8, "mean_absolute_difference_in_changes_between_members_as_percent_of_their_mean_size": 97.3}, "RPBE-D3 against r²SCAN+rVV10": {"on_each_member's_sign": {"agree": 2, "disagree": 0}, "on_each_pair's_order": {"agree": 1, "disagree": 0}, "mean_difference": 0.185, "mean_absolute_difference_as_percent_of_the_mean_size": 6.0, "mean_absolute_difference_in_changes_between_members_as_percent_of_their_mean_size": 45.9}, "HSE06-D3 against r²SCAN+rVV10": {"on_each_member's_sign": {"agree": 2, "disagree": 0}, "on_each_pair's_order": {"agree": 1, "disagree": 0}, "mean_difference": 0.14, "mean_absolute_difference_as_percent_of_the_mean_size": 4.5, "mean_absolute_difference_in_changes_between_members_as_percent_of_their_mean_size": 0.0}, "ωB97M-V against r²SCAN+rVV10": {"on_each_member's_sign": {"agree": 2, "disagree": 0}, "on_each_pair's_order": {"agree": 1, "disagree": 0}, "mean_difference": 0.11, "mean_absolute_difference_as_percent_of_the_mean_size": 3.6, "mean_absolute_difference_in_changes_between_members_as_percent_of_their_mean_size": 10.8}}}]}